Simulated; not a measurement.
{"material": "Cmc2₁ SrBi₂Ta₂O₉(100) on P4/nmm SnO(001)", "family": "junctions of semiconductors and insulators", "design": {"substrate": "SnO", "film": "SrBi2Ta2O9", "fit": 1}, "method": "One abrupt interface between two stoichiometric slabs in vacuum, at 0 K, with the film strained to the substrate. Indices are on the axes of each space group's standard setting. Each crystal was relaxed beforehand in r²SCAN+rVV10 in VASP. The learned potential PET-MAD ranked its faces and endings, and with D3 chose the arrangement, and but for magnetic metals and some other magnets set the film's thinning and inner displacements and each slab's far face, which DFT holds as they are. r²SCAN+rVV10 in our DFT code (PAW, 480 eV, dipole correction) relaxed up to 6 Å on each side of the interface, and the same atoms of each slab alone, for up to three pairs of endings. The values are those of the pair with the highest work of separation less the cost of its two cuts, which is the potential's less what the bare slabs gain in DFT. Band edges are those of the unstrained bulk crystals in HSE06, plus any spin–orbit shift from r²SCAN in VASP, lined up by the atoms' potentials in each slab's middle, and followed to the interface along any field there.", "check_against_measurements": {"summary": "The valence offsets were compared with published measurements on 103 pairs, whatever face was measured, and the conduction offsets on 40, many of them derived from measured gaps. They were 0.91 and 0.93 eV off (root mean square). Half of the valence offsets were within 0.38 eV, but 19 missed by over 1 eV, and the worst by 3.9 eV. Sorted afterwards, those with a face that is said to be made neutral by a partly filled plane, or with a warning of a field, did no better than predicting no change, and those with a gap of over 6 eV were about 1.2 eV off. The work and the dipole are unchecked. About a fifth of the library was added after this comparison: most of its magnets, ordered alloys and semimetals, every crystal of over 24 atoms, and those with Pr, Nd or a noble gas.", "properties": {"valence offset": {"bar": "missed, with a mean error in a change of 0.92 eV, against a bar of 0.35 and 1.76 for predicting no change", "least_change_taken_as_resolved": "0.95 eV"}, "conduction offset": {"bar": "missed, with a mean error in a change of 0.70 eV, against a bar of 0.35 and 1.42 for predicting no change", "least_change_taken_as_resolved": "0.95 eV"}}}, "known_limit": "Our DFT code often warns that a k-mesh, which is shifted off Γ, lacks the crystal's symmetry. For 107 bulk crystals with that warning, the HSE06 gaps were within 0.1 eV of VASP's. Its effect on the slabs is untested.", "warnings": ["Only those faces of SrBi₂Ta₂O₉ that have small cells were tried, so it may have one of lower energy.", "Nothing tests how far the two crystals would react in time, or whether this interface could be grown. Other faces, endings or oxygen contents can give very different values."], "caution": "Some of these results are doubtful; see the notes after them.", "substrate": {"formula": "SnO", "space_group": "P4/nmm", "lattice_lengths_A": [3.797, 3.797, 4.771], "face": "(001)", "cells_in_the_ending": 1, "outer_planes_before_relaxing": "Sn, O₂ at 1.2 Å, Sn at 2.3 Å", "on_the_relaxed_bare_face": "each element's outermost atom lies at a depth of 0.0 Å for Sn and 1.2 Å for O", "hse06_gap_eV": 0.24, "r2scan_rvv10_gap_without_spin_orbit_coupling_eV": -0.01, "spin_orbit_coupling_included": true, "bare_ionisation_energy_eV": 4.37, "bare_electron_affinity_eV": 4.13}, "film": {"formula": "SrBi2Ta2O9", "space_group": "Cmc2_1", "lattice_lengths_A": [24.755, 5.533, 5.518], "face": "(100)", "cells_in_the_ending": 1, "outer_planes_before_relaxing": "O₂, Bi₂ at 1.3 Å, O₂ at 2.3 Å (the cut goes through a plane of O₄, and leaves it partly filled, with O₂)", "on_the_relaxed_bare_face": "each element's outermost atom lies at a depth of 0.0 Å for O, 1.1 Å for Bi, 4.2 Å for Ta and 6.4 Å for Sr", "note": "The lattice lengths are the unstrained crystal's, and the bare levels the strained film's.", "hse06_gap_eV": 3.74, "r2scan_rvv10_gap_without_spin_orbit_coupling_eV": 2.9, "spin_orbit_coupling_included": true, "bare_ionisation_energy_eV": 8.43, "bare_electron_affinity_eV": 4.69}, "fit": "1 cell of SrBi₂Ta₂O₉(100) on 2 of SnO(001), with [010] along [110], in 28.8 Å² and 96 atoms; the film is strained by −2.7% and −2.9% in the plane and +2.3% along its normal", "values": {"valence_offset_eV": -2.96, "conduction_offset_eV": 0.53, "work_of_separation_J_per_m2": 0.52, "shortest_distance_across_A": 2.74, "interface_dipole_eV": 1.1, "alignment": "straddling (type I), with the lower conduction edge in SnO and the higher valence edge in SnO"}, "standard_errors": {}, "definitions": {"valence_offset_eV": "The film's valence edge less the substrate's.", "conduction_offset_eV": "The film's conduction edge less the substrate's.", "work_of_separation_J_per_m2": "The energy to part the interface into two relaxed slabs, with the film still strained.", "shortest_distance_across_A": "The shortest distance between an atom of the substrate and one of the film.", "interface_dipole_eV": "How far joining raises the film's levels against the substrate's, from where a common vacuum level puts them."}, "search": ["the learned potential PET-MAD, with D3's dispersion, relaxed 32 placings, and has a work of separation of 0.53 J/m² for this one", "SnO ends, before relaxing and in one cell of its face, in Sn, O₂ at 1.2 Å, Sn at 2.3 Å", "SrBi₂Ta₂O₉ ends, before relaxing and in one cell of its face, in O₂, Bi₂ at 1.3 Å, O₂ at 2.3 Å (the cut goes through a plane of O₄, and leaves it partly filled, with O₂)"], "other_endings": [], "bonding": "shortest distance across 2.74 Å (O–Sn, the film's atom first); contacts within 1.17 times their covalent radii and 0.7 Å of both atoms' shortest: Bi–Sn 6.9 per nm² at 3.23 Å", "structure": {"cell_A": [[3.797, 3.797, 0.0], [-3.797, 3.797, 0.0], [0.0, 0.0, 64.0]], "symbols": "Sn O O Sn Sn O O Sn Sn O O Sn Sn O O Sn Sn O O Sn Sn O O Sn Sn O O Sn Sn O O Sn Sn O O Sn Sn O O Sn O O Bi Bi O O Ta Ta O O O O Sr Sr O O O O O O Ta Ta O O Bi Bi O O O O Bi Bi O O Ta Ta O O O O Sr Sr O O O O Ta Ta O O O O Bi Bi O O", "substrate_atoms": 40, "positions_from_the_learned_potential_A": [[-0.0, 1.9, 7.48], [3.79, 3.8, 8.65], [1.89, 1.9, 8.65], [-1.9, 3.8, 9.8], [0.0, 1.9, 12.39], [0.0, 0.0, 13.54], [1.9, 1.9, 13.54], [-1.9, 3.8, 14.69], [0.0, 1.9, 17.16], [0.0, 0.0, 18.31], [1.9, 1.9, 18.31], [-1.9, 3.8, 19.46], [0.0, 1.9, 21.93], [0.0, 0.0, 23.08], [1.9, 1.9, 23.08], [-1.9, 3.8, 24.24], [0.03, 1.93, 26.94], [3.76, 3.8, 27.96], [1.89, 1.9, 28.2], [-1.92, 3.74, 29.23], [-0.0, 5.7, 7.48], [-0.01, 3.8, 8.65], [1.89, 5.7, 8.65], [1.89, 3.8, 9.8], [-0.0, 5.7, 12.39], [0.0, 3.8, 13.54], [-1.9, 1.9, 13.54], [1.9, 3.8, 14.69], [-0.0, 5.7, 17.16], [0.0, 3.8, 18.31], [-1.9, 1.9, 18.31], [1.9, 3.8, 19.46], [-0.0, 5.7, 21.93], [0.0, 3.8, 23.08], [-1.9, 1.9, 23.08], [1.9, 3.8, 24.24], [-0.03, 5.67, 26.94], [0.0, 3.81, 28.2], [-1.9, 1.94, 27.96], [1.96, 3.81, 29.23], [-0.86, 1.44, 56.52], [0.47, 6.56, 56.51], [-1.61, 3.02, 55.44], [2.7, 3.53, 55.44], [0.37, 0.67, 54.1], [1.25, 5.34, 54.09], [0.79, 1.08, 52.3], [0.83, 4.92, 52.3], [-1.07, 4.55, 52.38], [1.15, 2.98, 52.37], [-1.06, 1.28, 51.81], [0.63, 6.77, 51.81], [2.66, 3.08, 50.15], [-1.16, 3.05, 50.15], [0.68, 4.74, 50.15], [0.98, 1.22, 50.15], [0.56, 6.78, 48.35], [-1.07, 1.34, 48.36], [1.19, 2.99, 48.0], [-1.07, 4.51, 47.98], [0.81, 4.91, 47.97], [0.81, 1.11, 47.97], [1.04, 5.1, 46.11], [0.6, 0.89, 46.11], [2.66, 3.26, 45.11], [-1.3, 3.1, 45.09], [0.74, 3.14, 43.83], [-1.19, 5.0, 43.83], [-3.09, 3.1, 43.8], [-1.16, 1.24, 43.8], [0.6, 5.0, 42.54], [0.76, 1.36, 42.53], [2.5, 2.79, 41.52], [-0.86, 3.2, 41.52], [2.7, 3.01, 39.66], [-1.09, 3.01, 39.66], [0.83, 6.41, 39.65], [-0.71, 1.09, 39.63], [0.83, 3.24, 39.27], [-1.33, 4.88, 39.28], [0.76, 1.18, 37.48], [0.74, 4.95, 37.48], [-1.22, 2.84, 37.48], [2.88, 3.12, 37.48], [-1.28, 4.88, 35.82], [0.83, 3.19, 35.82], [-1.06, 3.01, 35.33], [2.69, 2.97, 35.33], [-0.76, 1.07, 35.26], [0.84, 6.46, 35.24], [-0.7, 3.5, 33.54], [2.21, 2.62, 33.54], [-2.45, 4.8, 32.21], [0.9, 4.37, 32.2], [-0.68, 5.28, 31.18], [0.43, 2.59, 31.19]], "relaxed_positions_A": [[-0.0, 1.9, 7.48], [3.79, 3.8, 8.65], [1.89, 1.9, 8.65], [-1.9, 3.8, 9.8], [0.0, 1.9, 12.39], [0.0, 0.0, 13.54], [1.9, 1.9, 13.54], [-1.9, 3.8, 14.69], [0.0, 1.9, 17.16], [0.0, 0.0, 18.31], [1.9, 1.9, 18.31], [-1.9, 3.8, 19.46], [0.0, 1.9, 21.93], [0.0, 0.0, 23.08], [1.9, 1.9, 23.08], [-1.9, 3.8, 24.24], [0.0, 1.96, 26.87], [3.75, 3.83, 27.89], [1.88, 1.92, 28.14], [-1.94, 3.76, 29.17], [-0.0, 5.7, 7.48], [-0.01, 3.8, 8.65], [1.89, 5.7, 8.65], [1.89, 3.8, 9.8], [0.0, 5.7, 12.39], [0.0, 3.8, 13.54], [-1.9, 1.9, 13.54], [1.9, 3.8, 14.69], [0.0, 5.7, 17.16], [0.0, 3.8, 18.31], [-1.9, 1.9, 18.31], [1.9, 3.8, 19.46], [0.0, 5.7, 21.93], [0.0, 3.8, 23.08], [-1.9, 1.9, 23.08], [1.9, 3.8, 24.24], [-0.06, 5.69, 26.87], [-0.02, 3.82, 28.14], [-1.92, 1.94, 27.89], [1.93, 3.84, 29.17], [-0.84, 1.42, 56.48], [0.49, 6.54, 56.47], [-1.59, 2.99, 55.4], [2.72, 3.51, 55.4], [0.39, 0.65, 54.06], [1.27, 5.32, 54.05], [0.81, 1.06, 52.27], [0.85, 4.9, 52.26], [-1.05, 4.53, 52.34], [1.17, 2.96, 52.33], [-1.04, 1.26, 51.77], [0.65, 6.75, 51.78], [2.68, 3.06, 50.11], [-1.14, 3.03, 50.11], [0.7, 4.72, 50.11], [1.0, 1.2, 50.11], [0.58, 6.76, 48.31], [-1.05, 1.32, 48.32], [1.21, 2.97, 47.96], [-1.05, 4.49, 47.94], [0.83, 4.89, 47.93], [0.83, 1.09, 47.93], [1.06, 5.08, 46.07], [0.62, 0.87, 46.07], [2.68, 3.24, 45.07], [-1.28, 3.08, 45.05], [0.76, 3.12, 43.79], [-1.17, 4.98, 43.79], [-3.07, 3.08, 43.76], [-1.14, 1.22, 43.76], [0.62, 4.98, 42.5], [0.78, 1.34, 42.49], [2.52, 2.77, 41.48], [-0.84, 3.18, 41.48], [2.72, 2.98, 39.62], [-1.07, 2.99, 39.63], [0.85, 6.39, 39.61], [-0.69, 1.07, 39.59], [0.85, 3.21, 39.23], [-1.31, 4.86, 39.24], [0.78, 1.16, 37.45], [0.76, 4.93, 37.45], [-1.2, 2.82, 37.45], [2.9, 3.1, 37.44], [-1.26, 4.86, 35.77], [0.85, 3.17, 35.77], [-1.04, 3.0, 35.28], [2.71, 2.95, 35.28], [-0.72, 1.05, 35.22], [0.86, 6.43, 35.21], [-0.69, 3.48, 33.49], [2.23, 2.61, 33.49], [-2.47, 4.81, 32.18], [0.9, 4.38, 32.17], [-0.7, 5.24, 31.13], [0.47, 2.6, 31.13]], "largest_force_eV_per_A": 0.071}, "notes_on_the_results": {"warnings": ["r²SCAN all but closes SnO's gap, so its edges are less sure.", "In the slab of SrBi₂Ta₂O₉, the elements' potentials have shifted from the bulk's by amounts that differ by 0.54 eV, and their mean places its edges.", "SrBi₂Ta₂O₉'s bare levels, and so the dipole, are those of its partly filled plane, and may be far from a real surface's. So may the line-up, where the crystals hardly bond.", "In the joined cell, through much of the slab of SrBi₂Ta₂O₉, some distances between neighbours have changed by about 0.4 Å beyond any strain, so it may no longer have the structure that is named."]}, "run_times": ["structure search with the learned potential PET-MAD and D3 (96 atoms): 211 s on 16 vCPUs (AMD EPYC).", "r²SCAN+rVV10 potentials and edges of a bulk crystal in our DFT code, 2 runs (4 to 28 atoms): 7 to 16 s each on 16 vCPUs (AMD EPYC, Intel Xeon).", "HSE06 band edges of a bulk crystal in our DFT code (4 atoms): 8 s on 16 vCPUs (AMD EPYC).", "HSE06 band edges of a bulk crystal in our DFT code (28 atoms): 33 s on 60 vCPUs (AMD EPYC).", "r²SCAN+rVV10 relaxation of a slab in our DFT code, 3 runs (40 to 96 atoms): 40 to 771 s each on 16 vCPUs (AMD EPYC, Intel Xeon).", "r²SCAN+rVV10 single point of a slab in our DFT code, 3 runs (40 to 96 atoms): 20 to 78 s each on 16 vCPUs (AMD EPYC)."]}